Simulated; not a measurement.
{"subject": "Diffusion of S along the coincidence interface of Rh(111) with N-terminated TiN(111)", "series": ["Solutes and the host's own atoms diffusing along the coincidence interface of Rh(111) with N-terminated TiN(111), in which the moving element changes", "Diffusion of S along interfaces of Rh (fcc), in which the liner or cap changes"], "method": "Plane-wave PAW r²SCAN, at a cutoff of 510 eV, with no spin–orbit coupling, zero-point energy, tunnelling or entropy. The periodic cell has 187 sites and one defect, 10.7 Å from its images. Its size is fixed, as are the atoms at its second interface, 12.7 Å away through the Rh and 9.0 Å on the other side. The perfect crystal's cell has 108 sites, and meshes that are about as dense. A learned potential proposed the defect's forms and the hops between them, some of several atoms at once, from 4.5 Å into the Rh, where heights are negative, to 1.0 Å beyond the interface. The guest wasn't tried on the sites of the TiN or inside that, where it may lie lower. An optimiser of ours then relaxed on r²SCAN's forces the forms that might be lowest, and the forms and saddles of the lowest routes, aiming at 0.03 eV/Å, on 4 k-points and with a Gaussian smearing of 0.25 eV. Those runs had no spin. It passed by those of the host's hops that the potential, corrected by the case's DFT results, put about 0.3 eV or more under their route's top. Hops in which atoms pass from site to site in a ring round the cell were left out. Each relaxed hop was traced from end to end, in steps that move no atom by more than about 1 Å, so a short one may have no points but its ends and its top. No frequencies were calculated. Each energy is a single point on 25 k-points, with a search for lower electronic states, extrapolated from a smearing of 0.15 eV. There the program solves a few k-points and interpolates to the rest, and the search's trials take a coarser mesh. The other methods are such single points on r²SCAN's deciding structures, on 25 k-points, scaled to their own volume of Rh: PBEsol (480 eV, lengths × 0.9943) and RPBE (480 eV, lengths × 1.0142). Lengths, charges and moments are r²SCAN's. A route is a chain of hops that carries S on without end, at least partly along the named direction, and its migration barrier is its highest point over that defect's lowest form. A guest and its vacancy or extra atom travel together, within about half the cell's width, so routes on which they part are left out. Each activation energy counts from the lowest state in its own cell, so where the interface binds the mover it can have a higher one than the crystal and still carry more. An activation energy adds the cost of forming that defect from the lowest state of S in the same cell, with the host's atoms taken from or given to the perfect crystal.", "known_errors": "In random cases without a gap, a second search, twice as hard and on another potential, changed the easiest direction's value by 0.03 eV on average (2% of the mean value), and by over 0.1 eV in 4 of 32, and the other direction's by 0.02 eV on average (1% of the mean value), and by over 0.1 eV in 3 of 32. In tests, mostly of metals' grain boundaries, a new search in a cell of about twice the area changed the easiest direction's value by 0.15 eV on average (8% of the mean value), and by over 0.1 eV in 7 of 12, and the other direction's by 0.13 eV on average (6% of the mean value), and by over 0.1 eV in 3 of 11. One ordered boundary or interface at 0 K isn't a real one, which is more disordered and has many routes.", "lab_check": "This sort missed its lab check, of activation energies along wires' interfaces. Differences between liners or caps were off by 0.39 eV, or 128% of their measured size. Real liners and caps are often amorphous, and ours are crystals.", "clean_interface": {"method": "r²SCAN", "surface_cells_of_wire_and_partner": [16, 13], "angle_between_their_shortest_lattice_vectors_deg": 13.9, "wire_strain_percent": 0, "partner_principal_strains_percent": [-0.4, -0.4], "wire_thickness_A": 12.7, "partner_thickness_A": 8.9, "wire_atoms_in_a_full_layer": 16, "wire_atoms_added_at_the_interface": 0, "wires_outer_layers": [{"atoms": 16, "spacing_from_the_partners_first_layer_A": 1.83}], "pairs_across_the_interface": {"Rh-N": {"shortest_A": 1.98, "within_2.56_A": {"pairs_per_nm2": 19.0, "mean_A": 2.12}}, "Rh-Ti": {"shortest_A": 2.86, "within_3.62_A": {"pairs_per_nm2": 33.0, "mean_A": 3.22}}}, "work_of_separation_J_m2": 2.13, "work_of_parting_one_layer_within_the_wire_J_m2": 4.41, "found_by": "learned potentials' searches over translations and the number of the wire's atoms, with the lowest forms relaxed in r²SCAN. The orientation and termination were chosen, and the interface was kept sharp."}, "in_the_perfect_crystal": [{"defect": "S on a site", "searched": {"PET-MAD": {"starts": 5, "forms": 1}, "r²SCAN": {"forms": 1}}, "forms": [{"form": "A", "S": {"neighbours_A": {"Rh": [2.34, 2.34, 2.34, 2.34]}, "next_atom_beyond_those_A": 2.76, "Voronoi_volume_A3": 13.6, "from_the_nearest_Rh_site_A": 0.58, "Bader_charge_e": -0.33}, "over_the_lowest_form_eV": {"r²SCAN": 0.0}}], "lowest_form_over_the_lowest_state_of_S_here_eV": {"r²SCAN": 0.0, "PBEsol": 0.0, "RPBE": 0.0}}, {"defect": "S in place of Rh, with one Rh vacancy", "searched": {"PET-MAD": {"starts": 20, "forms": 13, "paths": 156}, "r²SCAN": {"forms": 2, "paths": 8, "further_tops_looked_at": 1}}, "forms": [{"form": "A", "S": {"neighbours_A": {"Rh": [2.31, 2.31, 2.32, 2.32]}, "next_atom_beyond_those_A": 2.85, "Voronoi_volume_A3": 15.9, "from_the_nearest_Rh_site_A": 0.9, "Bader_charge_e": -0.32}, "emptiest_Rh_site_before_it_was_emptied": {"neighbours_A": {"Rh": [2.69, 2.69, 2.69, 2.69, 2.69, 2.69, 2.69, 2.69, 2.69, 2.69, 2.69, 2.69]}, "next_atom_beyond_those_A": 3.8, "Voronoi_volume_A3": 13.7}, "nearest_atom_to_that_site_now_A": 1.79, "S_to_that_A": 1.79, "over_the_lowest_form_eV": {"r²SCAN": 0.0}}, {"form": "B", "S": {"neighbours_A": {"Rh": [2.29, 2.3, 2.43, 2.45]}, "next_atom_beyond_those_A": 2.74, "Voronoi_volume_A3": 14.9, "from_the_nearest_Rh_site_A": 0.53, "Bader_charge_e": -0.34}, "emptiest_Rh_site_before_it_was_emptied": {"neighbours_A": {"Rh": [2.69, 2.69, 2.69, 2.69, 2.69, 2.69, 2.69, 2.69, 2.69, 2.69, 2.69, 2.69]}, "next_atom_beyond_those_A": 3.8, "Voronoi_volume_A3": 13.7}, "nearest_atom_to_that_site_now_A": 2.56, "S_to_that_A": 2.56, "over_the_lowest_form_eV": {"r²SCAN": 0.26}}], "lowest_form_over_the_lowest_state_of_S_here_eV": {"r²SCAN": 1.12, "PBEsol": 1.4, "RPBE": 1.12}, "main_hops": [{"hop": 1, "between_forms": ["B", "A"], "atoms_that_move_A": [["S", 1.69]], "S_at_the_top": {"neighbours_A": {"Rh": [2.27, 2.32, 2.45, 2.57, 2.66, 2.82, 2.86]}, "next_atom_beyond_those_A": 2.94, "Voronoi_volume_A3": 15.0, "Bader_charge_e": -0.35}, "top_over_its_two_ends_eV": {"r²SCAN": [0.0, 0.26]}, "top_over_the_lowest_form_eV": {"r²SCAN": 0.26}}, {"hop": 2, "between_forms": ["B", "A"], "atoms_that_move_A": [["Rh", 2.6]], "Rh_at_the_top": {"neighbours_A": {"S": [2.23], "Rh": [2.47, 2.56, 2.64, 2.64, 2.84]}, "next_atom_beyond_those_A": 3.09, "Voronoi_volume_A3": 17.2, "Bader_charge_e": 0.13}, "top_over_its_two_ends_eV": {"r²SCAN": [0.79, 1.05]}, "top_over_the_lowest_form_eV": {"r²SCAN": 1.05}}], "lowest_route_in_any_direction": {"hops_in_a_repeat": 6, "repeat_A": 2.69, "highest_hop": 2, "migration_barrier_eV": {"r²SCAN": 1.05, "PBEsol": 1.11, "RPBE": 0.96}}}, {"defect": "S as an interstitial, or on a site beside an interstitial Rh atom", "searched": {"PET-MAD": {"starts": 45, "forms": 3, "paths": 24}, "r²SCAN": {"forms": 2, "paths": 1}}, "forms": [{"form": "A", "S": {"neighbours_A": {"Rh": [2.13, 2.13, 2.13, 2.13, 2.13, 2.13]}, "next_atom_beyond_those_A": 3.34, "Voronoi_volume_A3": 9.7, "from_the_nearest_Rh_site_A": 1.9, "Bader_charge_e": -0.2}, "over_the_lowest_form_eV": {"r²SCAN": 0.0}}, {"form": "B", "S": {"neighbours_A": {"Rh": [2.04, 2.04, 2.04, 2.04]}, "next_atom_beyond_those_A": 3.17, "Voronoi_volume_A3": 11.7, "from_the_nearest_Rh_site_A": 1.64, "Bader_charge_e": -0.05}, "over_the_lowest_form_eV": {"r²SCAN": 1.39}}], "lowest_form_over_the_lowest_state_of_S_here_eV": {"r²SCAN": 0.86, "PBEsol": 1.03, "RPBE": 0.73}, "main_hops": [{"hop": 1, "between_forms": ["B", "A"], "atoms_that_move_A": [["S", 1.64]], "S_at_the_top": {"neighbours_A": {"Rh": [2.01, 2.01, 2.02, 2.27]}, "next_atom_beyond_those_A": 2.66, "Voronoi_volume_A3": 10.9, "Bader_charge_e": -0.14}, "top_over_its_two_ends_eV": {"r²SCAN": [0.48, 1.87]}, "top_over_the_lowest_form_eV": {"r²SCAN": 1.87}}], "lowest_route_in_any_direction": {"hops_in_a_repeat": 2, "repeat_A": 2.69, "highest_hop": 1, "migration_barrier_eV": {"r²SCAN": 1.87, "PBEsol": 1.97, "RPBE": 1.74}}}], "at_the_interface": [{"defect": "S on a site", "searched": {"PET-MAD": {"starts": 28, "forms": 12}, "r²SCAN": {"forms": 3}}, "forms": [{"form": "A", "S": {"height_A": -1.48, "neighbours_A": {"Rh": [2.32, 2.33, 2.33, 2.36, 2.45, 2.5]}, "next_atom_beyond_those_A": 2.86, "Voronoi_volume_A3": 12.7, "from_the_nearest_Rh_site_A": 0.6, "Bader_charge_e": -0.3}, "over_the_lowest_form_eV": {"r²SCAN": 0.0}}, {"form": "B", "S": {"height_A": -1.51, "neighbours_A": {"Rh": [2.27, 2.3, 2.31, 2.45, 2.55, 2.68, 2.85]}, "next_atom_beyond_those_A": 2.86, "Voronoi_volume_A3": 13.1, "from_the_nearest_Rh_site_A": 0.61, "Bader_charge_e": -0.3}, "over_the_lowest_form_eV": {"r²SCAN": 0.08}}, {"form": "C", "S": {"height_A": -1.52, "neighbours_A": {"Rh": [2.29, 2.29, 2.3, 2.39, 2.41, 2.66, 2.87, 2.92, 2.97], "N": [2.92, 2.92]}, "next_atom_beyond_those_A": 3.47, "Voronoi_volume_A3": 12.8, "from_the_nearest_Rh_site_A": 0.66, "Bader_charge_e": -0.3}, "over_the_lowest_form_eV": {"r²SCAN": 0.12}}], "lowest_form_over_the_lowest_state_of_S_here_eV": {"r²SCAN": 0.0, "PBEsol": 0.0, "RPBE": 0.02}}, {"defect": "S in place of Rh, with one Rh vacancy", "searched": {"PET-MAD": {"starts": 292, "forms": 286, "paths": 286}, "r²SCAN": {"forms": 15, "paths": 11, "further_tops_looked_at": 11}}, "forms": [{"form": "A", "S": {"height_A": -1.45, "neighbours_A": {"Rh": [2.28, 2.34, 2.36, 2.36, 2.41, 2.43]}, "next_atom_beyond_those_A": 2.88, "Voronoi_volume_A3": 13.0, "from_the_nearest_Rh_site_A": 0.61, "Bader_charge_e": -0.29}, "emptiest_Rh_site_before_it_was_emptied": {"height_A": -0.86, "neighbours_A": {"N": [2.24, 2.27]}, "next_atom_beyond_those_A": 2.58, "Voronoi_volume_A3": 12.8}, "nearest_atom_to_that_site_now_A": 2.26, "S_to_that_A": 2.6, "over_the_lowest_form_eV": {"r²SCAN": 0.0}}, {"form": "B", "S": {"height_A": -1.47, "neighbours_A": {"Rh": [2.31, 2.35, 2.35, 2.35, 2.37, 2.42]}, "next_atom_beyond_those_A": 2.88, "Voronoi_volume_A3": 12.5, "from_the_nearest_Rh_site_A": 0.6, "Bader_charge_e": -0.29}, "emptiest_Rh_site_before_it_was_emptied": {"height_A": -0.93, "neighbours_A": {"N": [2.14]}, "next_atom_beyond_those_A": 2.58, "Voronoi_volume_A3": 13.0}, "nearest_atom_to_that_site_now_A": 2.12, "S_to_that_A": 4.44, "over_the_lowest_form_eV": {"r²SCAN": 0.04}}, {"form": "C", "S": {"height_A": -1.46, "neighbours_A": {"Rh": [2.29, 2.3, 2.34, 2.4, 2.4, 2.45]}, "next_atom_beyond_those_A": 2.81, "Voronoi_volume_A3": 12.9, "from_the_nearest_Rh_site_A": 0.57, "Bader_charge_e": -0.3}, "emptiest_Rh_site_before_it_was_emptied": {"height_A": -0.91, "neighbours_A": {"N": [2.13, 2.68, 2.76], "Rh": [2.61, 2.64, 2.66, 2.68, 2.68, 2.7, 2.71, 2.75, 2.81], "Ti": [2.86]}, "next_atom_beyond_those_A": 3.67, "Voronoi_volume_A3": 12.9}, "nearest_atom_to_that_site_now_A": 2.18, "S_to_that_A": 2.81, "over_the_lowest_form_eV": {"r²SCAN": 0.11}}, {"form": "D", "S": {"height_A": -1.48, "neighbours_A": {"Rh": [2.3, 2.3, 2.37, 2.39, 2.42, 2.54]}, "next_atom_beyond_those_A": 2.82, "Voronoi_volume_A3": 13.3, "from_the_nearest_Rh_site_A": 0.66, "Bader_charge_e": -0.3}, "emptiest_Rh_site_before_it_was_emptied": {"height_A": -0.93, "neighbours_A": {"N": [2.14]}, "next_atom_beyond_those_A": 2.58, "Voronoi_volume_A3": 13.0}, "nearest_atom_to_that_site_now_A": 2.08, "S_to_that_A": 2.54, "over_the_lowest_form_eV": {"r²SCAN": 0.35}}, {"form": "E", "S": {"height_A": -1.5, "neighbours_A": {"Rh": [2.27, 2.3, 2.34, 2.34, 2.37, 2.53]}, "next_atom_beyond_those_A": 2.87, "Voronoi_volume_A3": 12.9, "from_the_nearest_Rh_site_A": 0.62, "Bader_charge_e": -0.3}, "emptiest_Rh_site_before_it_was_emptied": {"height_A": -0.91, "neighbours_A": {"N": [2.13, 2.68, 2.76], "Rh": [2.61, 2.64, 2.66, 2.68, 2.68, 2.7, 2.71, 2.75, 2.81], "Ti": [2.86]}, "next_atom_beyond_those_A": 3.67, "Voronoi_volume_A3": 12.9}, "nearest_atom_to_that_site_now_A": 2.16, "S_to_that_A": 2.61, "over_the_lowest_form_eV": {"r²SCAN": 0.42}}, {"form": "F", "S": {"height_A": -1.46, "neighbours_A": {"Rh": [2.2, 2.28, 2.35, 2.38, 2.39, 2.48]}, "next_atom_beyond_those_A": 2.85, "Voronoi_volume_A3": 13.0, "from_the_nearest_Rh_site_A": 0.68, "Bader_charge_e": -0.27}, "emptiest_Rh_site_before_it_was_emptied": {"height_A": -0.93, "neighbours_A": {"N": [2.0]}, "next_atom_beyond_those_A": 2.64, "Voronoi_volume_A3": 13.1}, "nearest_atom_to_that_site_now_A": 1.98, "S_to_that_A": 2.48, "over_the_lowest_form_eV": {"r²SCAN": 0.86}}], "lowest_form_over_the_lowest_state_of_S_here_eV": {"r²SCAN": 0.09, "PBEsol": 0.53, "RPBE": 0.0}, "main_hops": [{"hop": 1, "between_forms": ["C", "E"], "atoms_that_move_A": [["S", 2.62]], "S_at_the_top": {"height_A": -1.55, "neighbours_A": {"Rh": [2.14, 2.2, 2.29, 2.48, 2.51], "N": [2.65]}, "next_atom_beyond_those_A": 3.11, "Voronoi_volume_A3": 15.1, "Bader_charge_e": -0.26}, "top_over_its_two_ends_eV": {"r²SCAN": [0.9, 0.59]}, "top_over_the_lowest_form_eV": {"r²SCAN": 1.01}}, {"hop": 2, "between_forms": ["F", "D"], "atoms_that_move_A": [["Rh", 2.63], ["Rh", 0.94], ["Rh", 0.82]], "Rh_at_the_top": {"height_A": -0.84, "neighbours_A": {"S": [2.21], "N": [2.22, 2.36]}, "next_atom_beyond_those_A": 2.67, "Voronoi_volume_A3": 14.8, "Bader_charge_e": 0.36}, "top_over_its_two_ends_eV": {"r²SCAN": [0.47, 0.99]}, "top_over_the_lowest_form_eV": {"r²SCAN": 1.33}}], "lowest_route_along_[-101]": {"hops_in_a_repeat": 17, "repeat_A": {"[-101]": 5.38, "[1-21]": 9.31}, "highest_hop": 2, "migration_barrier_eV": {"r²SCAN": 1.33, "PBEsol": 0.97, "RPBE": 1.36}}, "lowest_route_along_[1-21]": {"hops_in_a_repeat": 17, "repeat_A": {"[-101]": 5.38, "[1-21]": 9.31}, "highest_hop": 2, "migration_barrier_eV": {"r²SCAN": 1.33, "PBEsol": 0.97, "RPBE": 1.36}}}, {"defect": "S as an interstitial, or on a site beside an interstitial Rh atom", "not_calculated": "The learned potential put this defect's forms, and any routes that it found, over 1 eV above another's."}], "result": {"in the perfect crystal": {"carried_in_r²SCAN_by": "S in place of Rh, with one Rh vacancy", "activation_energy_eV": {"r²SCAN": 2.17, "PBEsol": 2.51, "RPBE": 2.08}}, "along [-101]": {"carried_in_r²SCAN_by": "S in place of Rh, with one Rh vacancy", "activation_energy_eV": {"r²SCAN": 1.43, "PBEsol": 1.5, "RPBE": 1.36}}, "along [1-21]": {"carried_in_r²SCAN_by": "S in place of Rh, with one Rh vacancy", "activation_energy_eV": {"r²SCAN": 1.43, "PBEsol": 1.5, "RPBE": 1.36}}, "segregation_energy_eV_negative_if_bound": {"r²SCAN": -1.29, "PBEsol": -1.02, "RPBE": -1.32}, "easiest_top_over_the_lowest_state_in_the_perfect_crystal_eV": {"r²SCAN": 0.13, "PBEsol": 0.48, "RPBE": 0.04}, "easiest_direction_less_the_perfect_crystal_eV": {"r²SCAN": -0.74, "PBEsol": -1.0, "RPBE": -0.72}, "agreement": "The methods agree on the sign. In r²SCAN, PBEsol and RPBE the activation energy is lower along the interface. They span 0.28 eV, or 28% of the largest.", "with_the_segregation_energy_counted": {"about": "That difference plus the segregation energy is the change in the activation energy of the flux of S, while it's dilute and in equilibrium with the perfect crystal. A strongly bound one soon fills its sites, and then gains less.", "easiest_direction_less_the_perfect_crystal_eV": {"r²SCAN": -2.04, "PBEsol": -2.02, "RPBE": -2.04}, "agreement": "The methods agree on the sign. In r²SCAN, PBEsol and RPBE that flux has a lower activation energy along the interface. They span 0.02 eV, or 1% of the largest."}, "log10_rates": {"about": "The common logarithm of (kT/h) exp(−E/kT), per second, with that activation energy as E. The prefactor is assumed, and entropies and correlation are left out, so it may be off by a few powers of ten.", "at_100_C": {"easiest direction": {"r²SCAN": -6.4, "PBEsol": -7.4, "RPBE": -5.5, "spread": 1.9}, "perfect crystal": {"r²SCAN": -16.4, "PBEsol": -21.0, "RPBE": -15.2, "spread": 5.8}}, "at_400_C": {"easiest direction": {"r²SCAN": 2.4, "PBEsol": 1.9, "RPBE": 3.0, "spread": 1.1}, "perfect crystal": {"r²SCAN": -3.1, "PBEsol": -5.6, "RPBE": -2.4, "spread": 3.2}}}}, "structures": {"of": "S in place of Rh, with one Rh vacancy, at the interface, relaxed in r²SCAN", "cell_A": [[10.7495, 0.0, 0.0], [-5.3747, 9.3093, 0.0], [-5.3747, 3.1031, 21.6533]], "interface_at_z_A": 10.83, "symbols": "Ti Ti Ti Ti Ti Ti Ti Ti Ti Ti Ti Ti Ti N N N N N N N N N N N N N Rh Rh Rh Rh Rh Rh Rh Rh Rh Rh Rh Rh Rh Rh Rh Rh N N N N N N N N N N N N N Ti Ti Ti Ti Ti Ti Ti Ti Ti Ti Ti Ti Ti N N N N N N N N N N N N N Ti Ti Ti Ti Ti Ti Ti Ti Ti Ti Ti Ti Ti N N N N N N N N N N N N N Rh Rh Rh Rh Rh Rh Rh Rh Rh Rh Rh Rh Rh Rh Rh Rh Rh Rh Rh Rh Rh Rh Rh Rh Rh Rh Rh Rh Rh Rh Rh Rh Rh Rh Rh Rh Rh Rh Rh Rh Rh Rh Rh Rh Rh Rh Rh Rh Rh Rh Rh Rh Rh Rh Rh Rh Rh Rh Rh Rh Rh Rh Rh Rh Rh Rh Rh Rh Rh Rh Rh Rh Rh Rh Rh Rh Rh Rh S", "lowest_form_A": [[-1.63, 6.72, 17.83], [-3.73, 8.83, 17.93], [-4.52, 5.94, 17.79], [-5.84, 10.97, 17.79], [-6.61, 8.07, 17.83], [3.3, 5.22, 17.79], [-2.48, 3.81, 17.78], [-8.7, 10.27, 17.78], [1.26, 7.42, 17.79], [0.38, 4.55, 17.79], [5.37, 3.11, 17.78], [-0.82, 9.6, 17.79], [-2.95, 11.71, 17.83], [-3.28, 7.12, 18.84], [-5.44, 9.3, 18.84], [-6.2, 6.38, 18.72], [-7.46, 11.47, 18.85], [2.49, 8.59, 18.72], [1.65, 5.73, 18.67], [-4.15, 4.29, 18.85], [0.42, 10.74, 18.85], [-0.37, 7.92, 18.72], [-1.25, 5.03, 18.72], [3.7, 3.57, 18.72], [-2.47, 10.08, 18.84], [0.76, 2.89, 18.72], [-5.03, 3.46, 20.6], [-6.44, 5.83, 20.63], [-7.84, 8.12, 20.63], [-9.17, 10.39, 20.6], [-2.36, 3.34, 20.6], [-3.79, 5.76, 20.55], [-5.13, 8.16, 20.62], [-6.36, 10.42, 20.55], [0.4, 3.37, 20.63], [-1.06, 5.63, 20.63], [-2.45, 7.96, 20.62], [-3.61, 10.38, 20.62], [3.08, 3.44, 20.63], [1.65, 5.73, 20.65], [0.23, 7.99, 20.63], [-1.03, 10.32, 20.55], [-2.08, 2.2, 11.76], [-4.18, 4.34, 11.7], [0.35, 10.72, 11.68], [4.55, 6.47, 11.8], [3.66, 3.57, 11.81], [-2.53, 10.06, 11.73], [2.49, 8.6, 11.79], [1.63, 5.75, 11.84], [0.77, 2.9, 11.82], [-5.41, 9.33, 11.82], [-0.44, 7.9, 11.8], [-1.28, 5.07, 11.78], [-3.35, 7.21, 11.78], [-0.88, 3.41, 12.72], [-2.97, 5.53, 12.67], [6.97, 2.65, 12.62], [-4.98, 7.68, 12.8], [4.91, 4.78, 12.66], [4.09, 1.89, 12.74], [-7.04, 9.84, 12.72], [2.9, 6.94, 12.72], [2.03, 4.07, 12.73], [-4.17, 10.54, 12.74], [0.83, 9.08, 12.69], [-0.03, 6.25, 12.73], [-2.11, 8.38, 12.73], [-2.52, 3.84, 14.04], [-4.56, 5.98, 14.07], [5.35, 3.12, 14.04], [-6.64, 8.13, 14.09], [3.29, 5.27, 14.08], [2.45, 2.4, 14.08], [2.03, 10.29, 14.04], [1.22, 7.42, 14.08], [0.38, 4.56, 14.09], [-5.82, 11.0, 14.09], [-0.86, 9.57, 14.07], [-1.68, 6.71, 14.08], [-3.74, 8.86, 14.09], [-1.29, 5.04, 15.26], [-3.32, 7.19, 15.3], [-4.16, 4.3, 15.24], [-5.39, 9.32, 15.31], [-6.21, 6.44, 15.27], [3.71, 3.57, 15.27], [-7.48, 11.48, 15.25], [2.48, 8.62, 15.26], [1.63, 5.75, 15.26], [0.79, 2.88, 15.27], [0.4, 10.76, 15.25], [-0.43, 7.92, 15.26], [-2.52, 10.04, 15.3], [-2.91, 5.49, 16.47], [-4.97, 7.65, 16.5], [4.95, 4.78, 16.46], [-7.05, 9.8, 16.47], [2.88, 6.93, 16.44], [2.05, 4.07, 16.44], [-3.74, 2.64, 16.47], [0.81, 9.09, 16.46], [-0.02, 6.22, 16.44], [-0.86, 3.35, 16.46], [-1.25, 11.23, 16.47], [-2.09, 8.37, 16.5], [-4.15, 10.5, 16.5], [-3.72, 8.82, 1.15], [0.3, 1.85, 1.13], [-1.05, 4.2, 1.15], [-2.38, 6.52, 1.13], [-1.01, 8.83, 1.13], [2.99, 1.81, 1.13], [1.62, 4.15, 1.13], [0.32, 6.54, 1.13], [1.7, 8.83, 1.15], [5.7, 1.83, 1.15], [4.33, 4.12, 1.14], [3.04, 6.47, 1.13], [4.37, 8.82, 1.13], [8.38, 1.85, 1.15], [7.03, 4.16, 1.15], [5.69, 6.47, 1.13], [-2.36, 8.04, 3.31], [1.66, 1.06, 3.31], [0.33, 3.38, 3.32], [-1.01, 5.72, 3.33], [0.32, 8.03, 3.33], [4.35, 1.06, 3.32], [3.01, 3.38, 3.33], [1.67, 5.71, 3.32], [3.01, 8.02, 3.32], [7.04, 1.05, 3.34], [5.71, 3.38, 3.32], [4.36, 5.7, 3.31], [-5.05, 8.03, 3.3], [-1.02, 1.04, 3.32], [-2.34, 3.38, 3.33], [-3.69, 5.71, 3.32], [-1.02, 7.26, 5.52], [-2.35, 9.6, 5.5], [1.68, 2.6, 5.52], [0.34, 4.92, 5.51], [1.66, 7.26, 5.52], [0.32, 9.59, 5.51], [4.38, 2.61, 5.53], [3.02, 4.92, 5.51], [4.36, 7.24, 5.47], [3.0, 9.57, 5.5], [7.07, 2.59, 5.52], [5.73, 4.9, 5.48], [-3.69, 7.25, 5.49], [-5.04, 9.57, 5.5], [-1.0, 2.58, 5.52], [-2.34, 4.91, 5.52], [0.31, 6.47, 7.71], [-1.05, 8.82, 7.71], [3.08, 1.86, 7.71], [1.7, 4.14, 7.71], [2.99, 6.47, 7.7], [1.61, 8.79, 7.7], [5.73, 1.88, 7.72], [4.43, 4.19, 7.7], [5.74, 6.42, 7.62], [4.32, 8.76, 7.64], [8.44, 1.75, 7.71], [-3.61, 4.15, 7.72], [-2.33, 6.43, 7.7], [-3.66, 8.79, 7.66], [0.38, 1.77, 7.72], [-0.97, 4.09, 7.72], [1.64, 5.69, 9.87], [0.09, 7.99, 9.89], [-0.85, 10.53, 9.95], [3.19, 3.5, 9.88], [4.42, 5.93, 9.86], [2.81, 8.07, 9.89], [1.65, 10.36, 9.83], [5.94, 3.64, 9.9], [-6.02, 9.91, 9.97], [-2.12, 3.05, 9.94], [-1.06, 5.54, 9.86], [-2.71, 7.75, 9.93], [-3.41, 10.33, 9.92], [0.48, 3.24, 9.88], [-4.98, 7.87, 9.38]], "top_of_the_easiest_route_A": [[-1.63, 6.72, 17.83], [-3.73, 8.83, 17.93], [-4.52, 5.94, 17.79], [-5.84, 10.97, 17.79], [-6.61, 8.07, 17.83], [3.3, 5.22, 17.79], [-2.48, 3.81, 17.78], [-8.7, 10.27, 17.78], [1.26, 7.42, 17.79], [0.38, 4.55, 17.79], [5.37, 3.11, 17.78], [-0.82, 9.6, 17.79], [-2.95, 11.71, 17.83], [-3.28, 7.12, 18.84], [-5.44, 9.3, 18.84], [-6.2, 6.38, 18.72], [-7.46, 11.47, 18.85], [2.49, 8.59, 18.72], [1.65, 5.73, 18.67], [-4.15, 4.29, 18.85], [0.42, 10.74, 18.85], [-0.37, 7.92, 18.72], [-1.25, 5.03, 18.72], [3.7, 3.57, 18.72], [-2.47, 10.08, 18.84], [0.76, 2.89, 18.72], [-5.03, 3.46, 20.6], [-6.44, 5.83, 20.63], [-7.84, 8.12, 20.63], [-9.17, 10.39, 20.6], [-2.36, 3.34, 20.6], [-3.79, 5.76, 20.55], [-5.13, 8.16, 20.62], [-6.36, 10.42, 20.55], [0.4, 3.37, 20.63], [-1.06, 5.63, 20.63], [-2.45, 7.96, 20.62], [-3.61, 10.38, 20.62], [3.08, 3.44, 20.63], [1.65, 5.73, 20.65], [0.23, 7.99, 20.63], [-1.03, 10.32, 20.55], [-2.08, 2.2, 11.71], [-4.19, 4.36, 11.68], [0.37, 10.8, 11.74], [4.51, 6.48, 11.78], [3.64, 3.59, 11.84], [-2.55, 10.08, 11.81], [2.44, 8.63, 11.74], [1.6, 5.78, 11.82], [0.77, 2.91, 11.82], [-5.42, 9.32, 11.66], [-0.5, 7.99, 11.66], [-1.29, 5.11, 11.8], [-3.36, 7.21, 11.68], [-0.89, 3.43, 12.69], [-2.97, 5.56, 12.73], [7.0, 2.66, 12.68], [-5.01, 7.69, 12.75], [4.89, 4.8, 12.69], [4.08, 1.91, 12.8], [-7.06, 9.84, 12.68], [2.86, 6.98, 12.7], [2.0, 4.11, 12.72], [-4.19, 10.54, 12.72], [0.8, 9.13, 12.7], [-0.06, 6.33, 12.66], [-2.13, 8.4, 12.75], [-2.51, 3.85, 14.04], [-4.58, 6.0, 14.06], [5.35, 3.14, 14.05], [-6.65, 8.14, 14.06], [3.27, 5.28, 14.08], [2.43, 2.42, 14.1], [2.04, 10.3, 14.03], [1.2, 7.45, 14.05], [0.38, 4.57, 14.08], [-5.83, 11.0, 14.07], [-0.87, 9.58, 14.07], [-1.69, 6.73, 14.06], [-3.77, 8.86, 14.08], [-1.28, 5.06, 15.26], [-3.33, 7.2, 15.3], [-4.16, 4.31, 15.24], [-5.4, 9.32, 15.29], [-6.21, 6.46, 15.26], [3.7, 3.58, 15.27], [-7.48, 11.49, 15.24], [2.47, 8.64, 15.25], [1.62, 5.76, 15.24], [0.79, 2.88, 15.26], [0.4, 10.77, 15.26], [-0.44, 7.93, 15.25], [-2.53, 10.04, 15.3], [-2.92, 5.5, 16.47], [-4.98, 7.66, 16.5], [4.95, 4.78, 16.46], [-7.06, 9.81, 16.47], [2.88, 6.94, 16.43], [2.04, 4.08, 16.43], [-3.74, 2.64, 16.47], [0.81, 9.1, 16.45], [-0.02, 6.23, 16.43], [-0.86, 3.36, 16.45], [-1.26, 11.24, 16.47], [-2.1, 8.37, 16.5], [-4.16, 10.51, 16.5], [-3.71, 8.81, 1.16], [0.31, 1.84, 1.14], [-1.04, 4.18, 1.16], [-2.38, 6.51, 1.13], [-1.0, 8.82, 1.13], [2.99, 1.8, 1.13], [1.63, 4.14, 1.14], [0.32, 6.52, 1.14], [1.7, 8.81, 1.15], [5.71, 1.82, 1.16], [4.34, 4.12, 1.15], [3.04, 6.46, 1.14], [4.38, 8.81, 1.14], [8.39, 1.83, 1.16], [7.04, 4.15, 1.15], [5.7, 6.47, 1.14], [-2.35, 8.02, 3.32], [1.68, 1.03, 3.32], [0.33, 3.37, 3.33], [-1.0, 5.7, 3.34], [0.34, 8.01, 3.32], [4.37, 1.04, 3.31], [3.03, 3.37, 3.33], [1.69, 5.69, 3.34], [3.03, 8.01, 3.33], [7.06, 1.02, 3.34], [5.72, 3.36, 3.34], [4.38, 5.69, 3.33], [-5.03, 8.01, 3.33], [-1.0, 1.02, 3.34], [-2.34, 3.36, 3.35], [-3.68, 5.69, 3.33], [-0.99, 7.21, 5.52], [-2.33, 9.55, 5.5], [1.68, 2.59, 5.48], [0.35, 4.89, 5.52], [1.69, 7.23, 5.51], [0.35, 9.56, 5.51], [4.39, 2.58, 5.49], [3.06, 4.9, 5.53], [4.39, 7.23, 5.54], [3.04, 9.54, 5.54], [7.08, 2.57, 5.53], [5.75, 4.89, 5.53], [-3.66, 7.21, 5.54], [-5.0, 9.54, 5.54], [-0.99, 2.55, 5.52], [-2.33, 4.88, 5.54], [0.35, 6.42, 7.73], [-0.97, 8.68, 7.7], [3.04, 1.81, 7.6], [1.72, 4.13, 7.7], [3.03, 6.45, 7.72], [1.7, 8.74, 7.69], [5.8, 1.74, 7.75], [4.44, 4.17, 7.7], [5.79, 6.44, 7.74], [4.42, 8.73, 7.75], [8.46, 1.72, 7.74], [-3.63, 4.06, 7.78], [-2.3, 6.38, 7.76], [-3.62, 8.72, 7.72], [0.41, 1.75, 7.72], [-0.95, 4.04, 7.72], [1.7, 5.7, 9.85], [3.21, 3.46, 9.9], [4.39, 5.85, 9.89], [2.87, 8.1, 9.86], [0.3, 9.22, 9.99], [5.98, 2.99, 10.13], [-3.68, 5.5, 9.97], [-4.86, 8.01, 9.91], [-6.23, 10.2, 9.94], [-2.2, 3.12, 9.89], [-0.96, 5.48, 9.87], [-2.1, 7.81, 10.05], [-3.34, 10.24, 9.94], [0.5, 3.24, 9.88], [-1.13, 10.8, 9.4]]}, "run_times": ["search for forms and paths on the learned potential PET-MAD, 23 runs (107 to 187 atoms): 2 to 1,666 s each on 8 vCPUs (AMD EPYC, Intel Xeon).", "search for forms and paths on the learned potential PET-MAD, 3 runs (186 to 188 atoms): 2 to 6,466 s each on 16 vCPUs (AMD EPYC, Intel Xeon).", "r²SCAN relaxations of forms, paths and saddles in the DFT code, 34 runs (186 to 187 atoms): 408 to 10,856 s each on 16 vCPUs (AMD EPYC, Intel Xeon, Intel Xeon 6975P-C).", "r²SCAN single point, with a search for lower electronic states, in the DFT code, 18 runs (107 to 187 atoms): 36 to 156 s each on one H100.", "PBEsol stresses of the perfect crystal, for its lattice, in the DFT code (1 atoms): 6 s on 16 vCPUs (AMD EPYC).", "PBEsol single point, with a search for lower electronic states, in the DFT code, 7 runs (107 to 187 atoms): 23 to 47 s each on one H100.", "PBEsol single point, with a search for lower electronic states, in the DFT code, 4 runs (108 to 187 atoms): 244 to 887 s each on 16 vCPUs (AMD EPYC, Intel Xeon).", "RPBE stresses of the perfect crystal, for its lattice, in the DFT code (1 atoms): 5 s on 16 vCPUs (AMD EPYC).", "RPBE single point, with a search for lower electronic states, in the DFT code, 7 runs (107 to 187 atoms): 24 to 55 s each on one H100.", "RPBE single point, with a search for lower electronic states, in the DFT code, 4 runs (108 to 187 atoms): 370 to 760 s each on 16 vCPUs (AMD EPYC, Intel Xeon).", "r²SCAN single point, with a search for lower electronic states, in the DFT code (187 atoms): 118 s on one H200.", "PBEsol single point, with a search for lower electronic states, in the DFT code, 2 runs (108 to 187 atoms): 21 to 64 s each on one H200.", "RPBE single point, with a search for lower electronic states, in the DFT code, 2 runs (108 to 187 atoms): 22 to 79 s each on one H200.", "r²SCAN relaxations of forms, paths and saddles in the DFT code, 18 runs (107 to 109 atoms): 94 to 2,979 s each on 8 vCPUs (AMD EPYC, Intel Xeon).", "r²SCAN single point, with a search for lower electronic states, in the DFT code, 2 runs (108 to 109 atoms): 360 to 570 s each on 16 vCPUs (AMD EPYC, Intel Xeon)."]}